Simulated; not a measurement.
{"film": "amorphous In–Zn oxide (In:Zn = 5:1)", "defect": "an added N₂ molecule", "series": "N₂ molecules in amorphous In–Zn oxide (In:Zn = 5:1), from site to site", "method": "Plane-wave PAW DFT in our DFT code, at the one k-point (¼, ¼, ¼) and at the film's own fixed lattice. r²SCAN found the structures, with the middle of a smooth cutoff at 330 eV in the searches and then at 540 eV. HSE06, DD-PBE0 and HISS are single points at those structures, at 510 eV. DD-PBE0 has 1/ε∞ = 0.244 of exact exchange, by the film's calculated ε∞, and HISS is a double range-separated hybrid. An even number of electrons was relaxed without spin, and then tested for a lower magnetic state in r²SCAN, but not in the hybrids. \"HSE06, relaxed\" is no single point, but has each structure converged again in HSE06. At each charge DFT relaxed starting structures about the site. Where a first round of those gave a form of the wanted sort, with an even number of electrons, a learned potential proposed more. The lowest form of that sort was taken, which needn't be the lowest in the cell. Where hops were searched, it then settled, step by step, into any lower minimum that it reaches with its charge kept, either over less than 0.2 eV or, if that minimum is no hop away, by a way no higher than its lowest hop. The film wasn't annealed about it. Only whole, neutral N₂ was searched. The first starts lay within about 3.5 Å of the chosen O, and were followed wherever they relaxed to. No dispersion correction was added, which would lower a molecule's energy in the film. Its turning and rattling are treated as harmonic vibrations, which is crude in a wide void. A formation energy counts from the free molecule at rest. The edges are from a 2×2×2 mesh through Γ. Electrons that spread over more than a quarter of the atoms are the band's, and give no value. Atoms' charges and spins, lengths and harmonic wavenumbers are r²SCAN's, the last with all but the defect's own atoms held. A free energy adds the ideal gases, those atoms' modes and an O₂'s spin states, less the chosen O's three modes for each O of the film that those atoms include or replace, and no other change in the film's vibrations or edges. To see whether the glass itself had relaxed, each of r²SCAN's forms was undone and relaxed, which can miss a gain. A form one hop away wasn't, and may include one. It's the end of a hop that was recorded, and others may end lower. In, Ga and Zn count as bonded to O, F or N within 2.65, 2.35 and 2.5 Å, and to Cl within 0.35 more. Two anions are bonded within 2.1 Å, or 2.3 with Cl. A metal's count of O leaves out an added O₂. Its bond to O is broken or made if it passes that length by 0.15 Å on both sides. Coordinates are in Å from the middle of the defect's anions, or from the O that has most of a lone hole, as are a form's distances to the chosen site and to other forms. The film's change leaves out any atom that is added or taken out, with its bonds.", "film's_making": "The film is modelled by 7 cubic, periodic and stoichiometric cells of 174 atoms, with no surface and no hydrogen of their own. A learned potential cooled each from a melt, at 30 K/ps from 1,900 to 700 K, at no pressure. Most compositions were cooled more slowly, but those like this one then tend to crystallise. 1 more of this film's cells was dropped for beginning to crystallise. r²SCAN relaxed the cells to zero pressure, though a cube keeps a shear stress of about 1 GPa, and aged them: it put a vacancy (neutral, and +2) or a proton at each O, or a hydride beside each metal atom, relaxed, undid that and relaxed again, and kept any form that was over 0.04 eV lower with no O–O or metal–metal bond. A wider search can still find lower ones. A sputtered or ALD film isn't made so, and its structure may differ.", "known_errors": "At 30 sites of ten such defects in three compositions, r²SCAN's search was repeated with up to twice the starts and other random shakes. Of their 55 forms, 51 kept their energy within 0.05 eV. The other four differed by 0.3 to 0.5 eV (20 to 35% of r²SCAN's mean gap), two each way, so a search can miss a lower form. In cells four times as large, relaxed again in r²SCAN at the lower cutoff and with no new search, 55 formation energies moved by 0.13 eV, and 39 levels by 0.12 (root mean squares; both about 9% of that gap). Those of charged added O, of two holes and of two trapped electrons moved by up to 0.5. At the same structures, 16 r²SCAN levels differed in VASP by 0.04 eV, and 47 formation energies by 0.08 (root mean squares; 3 and 6% of that gap).", "lab_check": "No energy or level of this defect in an amorphous film was compared with a measurement, so those and their trends with composition are unchecked.", "cell": {"atoms": "In60 Zn12 O102", "side_Å": 13.31, "film's_density_g/cm³": 6.63}, "site": "cell 2, site 143, an O that was chosen beside its cell's widest void", "cell's_gap_eV": {"r²SCAN": 0.89, "HSE06": 1.91, "DD-PBE0": 2.54, "HISS": 2.81, "HSE06, relaxed": 1.98}, "charges": [{"charge": "0", "starting_structures": "27", "it_is": "an N₂ molecule", "bonds": ["N–N at 1.095 Å"], "its_anions": [{"atom": "N", "its_metals_(and_how_many_O_each_has)": "none", "Bader_charge_e": -0.03}, {"atom": "N", "its_metals_(and_how_many_O_each_has)": "none", "Bader_charge_e": -0.06}], "from_the_chosen_site_Å": 2.81, "film's_change": {"furthest_move": "O by 0.27 Å"}, "atoms_within_3.5_Å_xyz": "N -0.18 -0.07 0.51; N 0.18 0.07 -0.51; O -2.51 0.70 -1.18; Zn -2.81 -0.43 0.44; O 0.74 1.85 2.13; O 0.93 -1.97 2.16; O 0.72 -2.94 -0.52; O -2.25 -2.21 0.30; In 1.06 1.23 -2.77; O 0.68 2.78 -1.45; O 2.72 0.35 -1.68; In -0.56 -3.00 1.11; O -2.66 1.10 1.74; In 1.05 3.19 0.54; Zn 2.64 -1.68 1.43; O 0.36 -0.67 -3.41", "its_own_atoms'_wavenumbers_cm⁻¹": [2382, 225, 209, 179, 158, 135], "formation_energy_eV": {"r²SCAN": 0.4, "HSE06": 0.77, "DD-PBE0": 0.76, "HISS": 0.66, "HSE06, relaxed": 0.76}, "to_add_for_a_free_energy_eV": {"against": "1 bar of N₂", "100 °C": 0.59}}], "note_on_the_runs": "A run of rough relaxations has up to four, with the time of all and the steps of the longest.", "run_times": ["rough r²SCAN relaxations of a search, in our DFT code, 8 runs (174 to 176 atoms): 86 to 907 s each on 4 vCPUs (AMD EPYC).", "relaxations with a learned potential, and not DFT (176 atoms): 7 s on one shared H100.", "r²SCAN relaxation and single point, in our DFT code, 2 runs (174 to 176 atoms): 211 to 549 s each on 8 vCPUs (AMD EPYC, AMD EPYC 9755).", "single points in HSE06, DD-PBE0, HISS, with the search for lower states, in our DFT code (176 atoms): 39 s on one H100.", "HSE06 relaxation and single point, in our DFT code (176 atoms): 27 s on one H100.", "r²SCAN force constants by finite differences, in our DFT code, 2 runs (174 to 176 atoms): 363 to 812 s each on 8 vCPUs (AMD EPYC, AMD EPYC 9755).", "the molecule N₂ in each method, with its modes, in our DFT code (2 atoms): 167 s on 8 vCPUs (AMD EPYC).", "rough r²SCAN relaxations of a search, in our DFT code (174 atoms): 39 s on 8 vCPUs (AMD EPYC).", "single points in HSE06, DD-PBE0, HISS, with the search for lower states, in our DFT code (174 atoms): 1,539 s on 16 vCPUs (Intel Xeon).", "HSE06 relaxation and single point, in our DFT code (174 atoms): 1,966 s on 16 vCPUs (Intel Xeon).", "single points in r²SCAN, HSE06, DD-PBE0, HISS, with the search for lower states, in our DFT code (174 atoms): 3,506 s on 32 vCPUs (AMD EPYC).", "single points in HSE06, with the search for lower states, in our DFT code (174 atoms): 49 s on one H100."]}